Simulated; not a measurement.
{"material": "amorphous Ge₂₂Si₁₁Te₆₇", "family": "chalcogenide glasses", "design": {"Ge": 22, "As": 0, "Sb": 0, "Si": 11, "Ga": 0, "chalcogens": {"Te": 100}}, "nominal_atomic_percent": {"Ge": 22, "Si": 11, "Te": 67.0}, "method": "One small cell of this glass, which a learned potential quenched from the melt. r²SCAN-D3 in the DFT code relaxed the atoms without spin, in a cell whose volume the potential had set, and HSE06 was run on the result. A gap lies between a cell's highest filled and lowest empty levels at Γ. The gap without tail states leaves about four orbitals per hundred atoms out of each band. The formation energy is from the elements' crystals, with no correction. The quench is many orders of magnitude faster than any real melt's, and the glass has no hydrogen or pores, so a deposited film may be denser or lighter. This composition may crystallise or unmix when it is really melted. In tests r²SCAN-D3 lowered the potential's resting cells by 20 to 75 meV/atom, so the potential's structures are approximate.", "check_against_measurements": "None of these values has been checked against measurements.", "atoms_in_the_cell": {"Ge": 18, "Si": 9, "Te": 55}, "shows_crystalline_order": false, "formation_energy_ev_per_atom": 0.039, "r2scan_gap_ev": 0.45, "r2scan_gap_without_tail_states_ev": 1.002, "hse06_gap_ev": 0.752, "hse06_gap_without_tail_states_ev": 1.371, "relaxation": {"converged": true, "steps": 15, "energy_change_ev": -2.068, "largest_force_left_ev_per_angstrom": 0.047}, "structure_from_the_learned_potential": {"cubic_cell_side_angstrom": 14.203, "positions_angstrom": {"Ge": [[6.625, 4.009, 4.506], [7.489, 10.31, 1.789], [8.645, 0.919, 4.291], [14.083, 13.718, 0.153], [8.42, 7.546, 11.463], [2.74, 11.085, 6.726], [13.191, 10.203, 0.128], [4.749, 6.7, 7.08], [11.565, 8.811, 9.519], [11.812, 4.01, 2.822], [0.613, 12.353, 6.282], [0.282, 5.622, 7.783], [7.367, 13.713, 8.179], [6.576, 7.399, 13.134], [9.842, 5.623, 10.688], [3.396, 6.104, 12.545], [3.469, 0.31, 8.5], [0.824, 9.802, 3.544]], "Si": [[7.942, 10.023, 8.33], [1.732, 2.711, 13.722], [12.017, 7.592, 2.675], [13.492, 0.906, 3.801], [10.232, 1.871, 10.416], [4.143, 0.595, 13.178], [3.489, 3.676, 6.627], [6.828, 13.424, 1.004], [1.656, 8.346, 9.477]], "Te": [[13.765, 13.324, 8.446], [12.444, 12.197, 12.832], [1.923, 12.962, 9.994], [11.545, 4.831, 5.305], [8.12, 2.654, 6.162], [6.468, 6.557, 5.001], [1.268, 10.911, 1.21], [3.128, 2.352, 11.652], [12.142, 4.832, 11.665], [13.567, 1.965, 13.259], [12.201, 13.811, 2.093], [14.132, 8.336, 7.637], [6.425, 14.032, 3.422], [10.033, 14.053, 8.982], [0.235, 7.27, 3.257], [10.008, 9.521, 11.739], [7.019, 11.699, 9.923], [6.627, 1.043, 13.488], [11.623, 5.829, 0.925], [4.411, 13.12, 6.515], [13.122, 10.838, 5.042], [6.605, 10.167, 6.123], [1.799, 2.231, 7.767], [12.024, 1.282, 5.836], [1.85, 5.113, 0.255], [5.76, 4.956, 12.726], [5.277, 4.327, 8.24], [11.28, 9.855, 1.877], [4.241, 8.575, 12.857], [10.597, 6.563, 8.397], [7.139, 7.773, 9.184], [10.326, 13.336, 5.182], [3.232, 9.795, 4.524], [10.474, 7.288, 4.652], [3.753, 9.459, 8.6], [10.26, 1.141, 12.772], [4.307, 2.755, 4.44], [0.072, 3.112, 2.861], [7.618, 7.716, 1.28], [5.155, 11.509, 0.87], [0.792, 9.896, 11.276], [2.861, 1.069, 1.125], [9.802, 2.198, 2.195], [3.768, 12.439, 12.422], [8.993, 12.218, 0.618], [1.979, 5.943, 10.163], [13.627, 8.073, 12.87], [7.75, 4.113, 2.138], [1.478, 14.029, 4.435], [5.709, 1.104, 9.644], [8.644, 10.341, 4.262], [2.323, 5.821, 5.889], [12.387, 2.991, 9.612], [10.345, 10.411, 7.7], [8.364, 3.532, 10.101]]}}, "structure_relaxed_by_dft": {"cubic_cell_side_angstrom": 14.203, "positions_angstrom": {"Ge": [[6.693, 4.043, 4.482], [7.358, 10.435, 1.981], [8.677, 0.956, 4.288], [14.185, 13.852, 0.331], [8.134, 7.773, 11.604], [2.701, 10.991, 6.78], [13.377, 10.219, 0.102], [5.038, 6.788, 7.176], [11.508, 9.014, 9.946], [11.974, 3.864, 3.082], [0.607, 12.27, 6.316], [0.292, 5.267, 7.09], [6.979, 13.456, 7.953], [6.267, 7.453, 13.203], [9.564, 5.742, 11.14], [3.21, 6.164, 12.401], [3.457, 0.353, 8.385], [0.797, 9.767, 3.63]], "Si": [[8.037, 10.082, 8.119], [1.71, 2.843, 13.722], [12.05, 7.574, 2.764], [13.619, 0.673, 3.89], [10.144, 2.254, 10.06], [4.214, 0.792, 13.311], [3.646, 3.704, 6.543], [6.933, 13.398, 0.862], [1.449, 8.049, 9.342]], "Te": [[13.871, 13.511, 8.424], [12.784, 12.23, 12.819], [1.922, 13.152, 9.969], [11.881, 4.988, 5.497], [8.092, 2.635, 6.178], [6.557, 6.589, 4.977], [1.323, 10.9, 1.378], [3.226, 2.47, 11.696], [11.827, 4.726, 12.028], [13.583, 2.037, 13.367], [12.114, 13.815, 2.207], [13.87, 7.833, 7.574], [6.549, 13.98, 3.312], [9.795, 0.031, 8.868], [0.28, 7.273, 3.134], [9.75, 9.674, 11.92], [6.781, 11.471, 9.747], [6.727, 1.059, 13.415], [11.456, 5.635, 1.248], [4.409, 12.977, 6.491], [13.08, 10.794, 5.082], [6.894, 10.27, 5.851], [1.839, 2.277, 7.582], [12.207, 1.075, 5.981], [1.55, 5.289, 0.056], [5.502, 4.982, 12.757], [5.467, 4.317, 8.138], [11.34, 9.706, 1.686], [4.034, 8.657, 12.548], [10.323, 6.784, 8.787], [7.561, 7.612, 8.859], [10.28, 13.411, 5.39], [3.203, 9.672, 4.609], [10.603, 7.407, 4.835], [3.452, 9.556, 8.82], [10.481, 0.357, 11.624], [4.441, 2.666, 4.418], [0.228, 2.969, 3.24], [7.521, 7.828, 1.228], [4.929, 11.804, 0.888], [0.881, 9.677, 11.144], [2.987, 1.43, 1.211], [10.003, 2.065, 2.195], [3.705, 12.615, 12.666], [8.956, 12.043, 0.446], [1.914, 5.701, 10.121], [13.562, 8.09, 12.848], [7.903, 4.04, 2.177], [1.615, 13.779, 4.389], [5.66, 0.929, 9.614], [9.093, 10.273, 4.146], [2.578, 5.889, 5.788], [12.213, 3.607, 9.523], [10.475, 10.463, 7.864], [8.121, 3.652, 10.541]]}}, "run_times": ["a learned potential's quench at 0.5 K/ps in LAMMPS, 4 melts to a run, 4 runs (400 atoms): 5,849 to 6,241 s each on 4 vCPUs (AMD EPYC).", "a learned potential's quench of 6 small cells in LAMMPS (81 atoms): 240 s on 4 vCPUs (AMD EPYC).", "r²SCAN-D3 relaxation, 6 runs (81 to 82 atoms): 158 to 759 s each on 16 vCPUs (AMD EPYC, Intel Xeon).", "r²SCAN-D3 single point, 6 runs (81 to 82 atoms): 9 to 37 s each on 16 vCPUs (AMD EPYC, Intel Xeon).", "HSE06 single point, 6 runs (81 to 82 atoms): 27 to 60 s each on 16 vCPUs (AMD EPYC, Intel Xeon)."]}